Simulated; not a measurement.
{"formula": "GaAlBi2", "space_group": "R3m", "property": "plasma frequency and Fermi velocity", "method": {"name": "r²SCAN+rVV10", "program": "The DFT code and BoltzTraP2 26.3.1", "known_error": "In our tests on 28 metals, its plasma frequencies missed the measured ones by 13% in the median and were mostly too high, most of all in the magnets Fe and FeSn, at 1.7 and 2.6 times the measured."}, "caution": "Some of these results are doubtful; see the notes after them.", "values": {"plasma_frequency_eV": null, "rms_fermi_velocity_1e5_m_per_s": null, "resistivity_times_mean_free_path_1e-16_ohm_m2": null}, "structure": {"cell": {"a": 4.477, "c": 21.928}, "sites": [["Ga", "3a", 0, 0, 0], ["Al", "3a", 0, 0, 0.4996], ["Bi", "3a", 0, 0, 0.1247], ["Bi", "3a", 0, 0, 0.6251]], "relaxed_in": "r²SCAN+rVV10", "starting_structure": "a guess, made by putting other elements into another crystal's structure, and relaxing or resizing it with learned potentials"}, "ground_state": {"method": "r²SCAN+rVV10", "program": "dft", "energy_above_hull_meV_per_atom": 18, "magnetic_order": "none"}, "notes_on_the_results": {"notes": ["BoltzTraP2 interpolated the bands from 1248 irreducible k-points. The sums over the Fermi surface are at 300 K, without spin–orbit coupling. The plasma frequency is Drude's, unscreened. All electrons are taken to have one mean free path λ, which isn't calculated. Correlations that make electrons heavier are left out. The figures below failed a check, so they are only a guide, and aren't given as values.", "The plasma frequency is 0.24 eV in the ab plane and 0.17 along c, with a root mean square of 0.22. The root-mean-square velocity is 3.51 × 10⁵ m/s.", "The resistivity times λ is 3800 × 10⁻¹⁶ Ω m² in the ab plane and 5900 along c, with a harmonic mean of 4300. A product of over 999 isn't given as a value, since it is only rough, and the k-mesh's noise can make it far too low.", "With under 0.02 states per eV and atom at the Fermi level the sums are unsure, since the k-meshes may miss or misjudge such small pockets of carriers. The valence and conduction bands overlap by next to nothing, if at all, so the number of carriers depends strongly on the temperature.", "A plasma frequency under 0.2 eV may be mostly the k-mesh's noise.", "The remaining notes are on the crystal's structure and ground state.", "The ground state's bands, in r²SCAN+rVV10, touch or overlap only slightly, and that functional can close a real gap.", "Spin–orbit coupling takes the ground state's density of states at the Fermi level from 0.01 to 0.03 per eV per atom."]}, "run_times": {"this_property": ["r²SCAN+rVV10 single point with band energies, 2 runs (4 atoms, 392 k-points): 11 s (bands at 88 k-points) and 15 s (bands at 169 k-points) on 4 vCPUs (AMD EPYC).", "r²SCAN+rVV10 single point with band energies, 5 runs (4 atoms, 392 k-points): from 8 s (bands at 320 k-points) to 20 s (bands at 1,248 k-points) on 16 vCPUs (AMD EPYC), summing to 55 s.", "BoltzTraP2, band interpolation and Boltzmann transport, 4 runs (4 atoms, 4 bands): from 6 s (88 irreducible k-points) to 12 s (1,248 irreducible k-points) on 4 vCPUs (AMD EPYC), summing to 30 s.", "Together these used 18 vCPU-minutes."]}}